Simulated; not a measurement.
{"material": "Fm-3m Fe₃Al(110) on Cmcm BaPdS₂(110)", "family": "metals on semiconductors and insulators", "design": {"substrate": "BaPdS2", "film": "Fe3Al", "fit": 1}, "method": "One abrupt interface between two stoichiometric slabs in vacuum, at 0 K, with the film strained to the substrate. Indices are on the axes of each space group's standard setting. Each crystal was relaxed beforehand in r²SCAN+rVV10 in VASP. The learned potential PET-MAD ranked its faces and endings, and with D3 chose the arrangement, and but for magnetic metals and some other magnets set the film's thinning and inner displacements and each slab's far face, which DFT holds as they are. r²SCAN+rVV10 in our DFT code (PAW, 480 eV, dipole correction) relaxed up to 6 Å on each side of the interface, and the same atoms of each slab alone, for up to three pairs of endings. The values are those of the pair with the highest work of separation less the cost of its two cuts, which is the potential's less what the bare slabs gain in DFT. Band edges are those of the unstrained bulk crystals in HSE06, plus any spin–orbit shift from r²SCAN in VASP, lined up by the atoms' potentials in each slab's middle, and followed to the interface along any field there.", "check_against_measurements": {"summary": "The barriers were compared with published measurements on 249 pairs, whatever face was measured and with a pair's two barriers related by its measured gap, and were 0.45 eV off for electrons and 0.53 for holes (root mean square), with the largest misses on wide gaps. Their differences between two substrates under one metal beat predicting none, though for electrons only narrowly without the gaps of over 5 eV, but those between two metals on one substrate didn't: they were 0.44 eV off against 0.38, though 70% of those measured at 0.2 eV or more had the right sign. The works were compared with those of 62 pairs, mostly from liquid drops on ceramics or glass and then raised by 28% (the median by which the solid metals' calculated surface energies exceed their liquids' measured surface tensions), and were 0.76 J/m² too high on average, most of all on nitrides, SiC and diamond, and their differences were worse than predicting none (1.04 against 0.54 J/m²). The dipole is unchecked. Where two metals' barriers were calculated to differ by 0.65 eV or more, the measured difference was typically a third of that, so a ranking of metals is the calculation's, and may not hold in real contacts. The 25 electron barriers that were calculated at 0.6 eV or less, with 1.5 eV or more for holes, were 0.5 eV too low on average. About a fifth of the library was added after this comparison: most of its magnets, ordered alloys and semimetals, every crystal of over 24 atoms, and those with Pr, Nd or a noble gas. Eleven electron barriers with those metals, seven of them Cr's, were then 0.77 eV off, or 0.43 without Cr on BN, which was 2.2 eV too low. Three more were stopped unfinished.", "properties": {"electron barrier": {"bar": "missed, with an error in a change of substrate of 0.63 eV, against a bar of 0.40 and 1.31 for predicting no change", "least_change_taken_as_resolved": "0.65 eV"}, "hole barrier": {"bar": "missed, with an error in a change of substrate of 0.80 eV, against a bar of 0.40 and 1.71 for predicting no change", "least_change_taken_as_resolved": "0.8 eV"}}, "failed": {"a barrier's change between two metals on one substrate": "an error of 0.44 eV, against a bar of 0.40 and 0.38 for predicting no change", "work of separation": "an error in a change of 1.04 J/m², against a bar of 0.45 and 0.54 for predicting no change"}}, "known_limit": "Against measurements of liquid metals on crystals with a gap, this method's works of separation did worse than predicting no change. They are those of ideal, clean faces, and can be many times the measured ones, above all on diamond, SiC and nitrides.", "warnings": ["r²SCAN often makes a magnetic metal's moments too large, as it may Fe₃Al's.", "Nothing tests how far the two crystals would react in time, or whether this interface could be grown. Other faces, endings or oxygen contents can give very different values."], "caution": "Some of these results are doubtful; see the notes after them.", "substrate": {"formula": "BaPdS2", "space_group": "Cmcm", "lattice_lengths_A": [6.777, 10.667, 5.605], "face": "(110)", "cells_in_the_ending": 1, "outer_planes_before_relaxing": "BaS, S at 1.2 Å, Pd₂ at 2.0 Å, S at 2.8 Å", "on_the_relaxed_bare_face": "each element's outermost atom lies at a depth of 0.0 Å for S, 0.2 Å for Ba and 1.9 Å for Pd", "hse06_gap_eV": 1.2, "r2scan_rvv10_gap_without_spin_orbit_coupling_eV": 0.33, "spin_orbit_coupling_included": true, "bare_ionisation_energy_eV": 4.14, "bare_electron_affinity_eV": 2.94}, "film": {"formula": "Fe3Al", "space_group": "Fm-3m", "lattice_lengths_A": [5.755, 5.755, 5.755], "face": "(110)", "cells_in_the_ending": 1, "outer_planes_before_relaxing": "Fe₃Al, Fe₃Al at 2.0 Å", "on_the_relaxed_bare_face": "each element's outermost atom lies at a depth of 0.0 Å for Al and 0.0 Å for Fe", "note": "The lattice lengths are the unstrained crystal's, and the bare levels the strained film's.", "bare_work_function_eV": 4.81}, "fit": "3 cells of Fe₃Al(110) on 2 of BaPdS₂(110), with [001] along [001], in 70.8 Å² and 136 atoms; the film is strained by +3.5% and −2.6% in the plane and −0.5% along its normal", "values": {"electron_barrier_eV": 0.04, "hole_barrier_eV": 1.16, "work_of_separation_J_per_m2": 1.97, "shortest_distance_across_A": 2.22, "interface_dipole_eV": 1.83}, "standard_errors": {"electron_barrier_eV": 0.2, "hole_barrier_eV": 0.2, "interface_dipole_eV": 0.2}, "definitions": {"electron_barrier_eV": "The substrate's conduction edge less the Fermi level.", "hole_barrier_eV": "The Fermi level less the substrate's valence edge.", "work_of_separation_J_per_m2": "The energy to part the interface into two relaxed slabs, with the film still strained.", "shortest_distance_across_A": "The shortest distance between an atom of the substrate and one of the film.", "interface_dipole_eV": "How far joining raises the film's levels against the substrate's, from where a common vacuum level puts them.", "standard_errors": "Rough allowances for tied endings, a field in a slab, charge in r²SCAN's bands or a semimetal's gap on the k-mesh. They aren't statistical, and leave out the method's own error."}, "search": ["the learned potential PET-MAD, with D3's dispersion, relaxed 32 placings, and has a work of separation of 2.55 J/m² for this one", "BaPdS₂ ends, before relaxing and in one cell of its face, in BaS, S at 1.2 Å, Pd₂ at 2.0 Å, S at 2.8 Å", "Fe₃Al ends, before relaxing and in one cell of its face, in Fe₃Al, Fe₃Al at 2.0 Å", "the potential has no spin, and was given Cr in place of Fe", "in the search, magnetic Fe₃Al kept its bulk's structure throughout"], "other_endings": [], "bonding": "shortest distance across 2.22 Å (Fe–S, the film's atom first); contacts within 1.17 times their covalent radii and 0.7 Å of both atoms' shortest: Fe–S 12.7 per nm² at 2.22–2.50 Å, Al–S 2.8 per nm² at 2.33–2.38 Å, Al–Pd 4.2 per nm² at 2.47–2.58 Å, Fe–Pd 9.9 per nm² at 2.60–3.08 Å", "magnetism": ["bulk Fe₃Al is ferromagnetic, with 2.6 µB on Fe and 7.3 µB for each formula unit, which came lowest from 10 collinear starts in VASP's r²SCAN before it was relaxed, by 131 meV for each magnetic atom; longer and non-collinear orders weren't tried, and the real crystal's may differ", "in our DFT code's spheres, which differ from VASP's, its magnetic atoms nearest the interface have 2.6 to 2.8 µB on Fe, against 2.7 to 2.9 µB on Fe at the bare face; inside the slab they have 2.6 µB on Fe", "with spins started as in the bulk, the joined cell has 137.1 µB, and its parts 137.5"], "moments_of_the_structures_atoms_bohr_magnetons": [-0.0, -0.0, -0.0, -0.0, -0.0, -0.0, -0.0, -0.0, -0.0, -0.0, -0.0, -0.0, -0.0, 0.0, 0.0, 0.0, 0.0, 0.0, 0.0, 0.0, -0.0, 0.0, 0.0, 0.0, -0.0, 0.0, -0.01, 0.07, -0.06, 0.03, 0.01, -0.0, -0.0, -0.0, -0.0, -0.0, -0.0, 0.0, -0.0, -0.0, 0.0, -0.0, -0.0, -0.0, -0.0, -0.0, -0.0, 0.0, 0.0, -0.0, 0.0, 0.0, -0.0, 0.0, -0.0, 0.0, -0.0, 0.0, -0.01, 0.11, 0.1, 0.05, 0.04, 0.0, 2.85, 2.86, 2.86, -0.13, 2.64, 2.58, 2.57, -0.11, 2.65, 2.62, 2.63, -0.1, 2.65, 2.63, 2.63, -0.1, 2.6, 2.55, 2.52, -0.11, 2.82, 2.6, 2.56, -0.11, 2.85, 2.86, 2.87, -0.13, 2.64, 2.58, 2.57, -0.11, 2.65, 2.63, 2.65, -0.11, 2.66, 2.67, 2.67, -0.11, 2.7, 2.61, 2.57, -0.12, 2.85, 2.63, 2.57, -0.09, 2.85, 2.86, 2.86, -0.13, 2.64, 2.58, 2.57, -0.11, 2.64, 2.62, 2.63, -0.11, 2.65, 2.66, 2.67, -0.1, 2.72, 2.53, 2.55, -0.11, 2.65, 2.78, 2.71, -0.09], "structure": {"cell_A": [[5.605, 0.0, 0.0], [0.0, 12.637, 0.0], [0.0, 0.0, 48.0]], "symbols": "Ba S S Pd Pd S S Ba Ba S S Pd Pd S S Ba Ba S S Pd Pd S S Ba Ba S S Pd Pd S S Ba Ba S S Pd Pd S S Ba Ba S S Pd Pd S S Ba Ba S S Pd Pd S S Ba Ba S S Pd Pd S S Ba Fe Fe Fe Al Fe Fe Fe Al Fe Fe Fe Al Fe Fe Fe Al Fe Fe Fe Al Fe Fe Fe Al Fe Fe Fe Al Fe Fe Fe Al Fe Fe Fe Al Fe Fe Fe Al Fe Fe Fe Al Fe Fe Fe Al Fe Fe Fe Al Fe Fe Fe Al Fe Fe Fe Al Fe Fe Fe Al Fe Fe Fe Al Fe Fe Fe Al", "substrate_atoms": 64, "positions_from_the_learned_potential_A": [[4.21, 1.13, 7.6], [4.2, 4.35, 7.39], [1.4, 6.27, 8.42], [2.8, 4.51, 9.27], [0.01, 4.5, 9.27], [4.21, 2.8, 10.14], [1.4, 4.59, 11.22], [1.4, 1.38, 11.32], [4.2, 4.12, 13.03], [4.2, 0.94, 13.12], [1.4, 2.68, 14.22], [2.8, 0.95, 15.03], [0.0, 0.95, 15.03], [4.2, 5.54, 15.83], [1.4, 0.96, 16.94], [1.4, 4.1, 17.03], [4.2, 0.49, 18.75], [4.2, 3.63, 18.84], [1.4, 5.36, 19.94], [2.8, 3.63, 20.75], [0.0, 3.63, 20.75], [4.2, 1.9, 21.55], [1.4, 3.64, 22.66], [1.4, 0.46, 22.75], [4.09, 3.29, 24.28], [4.26, 6.27, 24.47], [1.29, 2.79, 25.99], [2.58, 3.36, 28.18], [4.96, 1.6, 26.95], [2.76, 5.76, 28.71], [5.56, 2.73, 28.87], [0.13, 5.82, 27.06], [4.21, 7.45, 7.6], [4.2, 10.67, 7.39], [1.4, 12.59, 8.42], [2.8, 10.83, 9.27], [0.01, 10.82, 9.27], [4.21, 9.11, 10.14], [1.4, 10.91, 11.22], [1.4, 7.7, 11.32], [4.2, 10.44, 13.03], [4.2, 7.26, 13.12], [1.4, 9.0, 14.22], [2.8, 7.27, 15.03], [0.0, 7.27, 15.03], [4.2, 11.86, 15.83], [1.4, 7.27, 16.94], [1.4, 10.42, 17.03], [4.2, 6.81, 18.75], [4.2, 9.95, 18.84], [1.4, 11.68, 19.94], [2.8, 9.95, 20.75], [0.0, 9.95, 20.75], [4.2, 8.22, 21.55], [1.4, 9.96, 22.66], [1.4, 6.78, 22.75], [4.32, 9.36, 24.48], [4.52, 0.0, 25.09], [1.54, 8.81, 26.07], [1.29, 8.78, 28.43], [4.03, 8.79, 28.44], [3.13, 1.17, 28.57], [5.41, 11.05, 28.8], [1.78, 11.93, 26.62], [2.67, 10.57, 40.61], [4.07, 8.46, 40.61], [1.27, 8.46, 40.61], [5.48, 10.57, 40.61], [5.48, 8.46, 38.59], [1.27, 10.57, 38.59], [4.07, 10.57, 38.59], [2.67, 8.46, 38.59], [2.67, 10.57, 36.56], [4.07, 8.46, 36.56], [1.27, 8.46, 36.56], [5.48, 10.57, 36.56], [5.48, 8.46, 34.54], [1.27, 10.57, 34.54], [4.07, 10.57, 34.54], [2.67, 8.46, 34.54], [2.67, 10.57, 32.51], [4.07, 8.46, 32.51], [1.27, 8.46, 32.51], [5.48, 10.57, 32.51], [5.48, 8.46, 30.49], [1.27, 10.57, 30.49], [4.07, 10.57, 30.49], [2.67, 8.46, 30.49], [2.67, 2.14, 40.61], [4.07, 0.04, 40.61], [1.27, 0.04, 40.61], [5.48, 2.14, 40.61], [5.48, 0.04, 38.59], [1.27, 2.14, 38.59], [4.07, 2.14, 38.59], [2.67, 0.04, 38.59], [2.67, 2.14, 36.56], [4.07, 0.04, 36.56], [1.27, 0.04, 36.56], [5.48, 2.14, 36.56], [5.48, 0.04, 34.54], [1.27, 2.14, 34.54], [4.07, 2.14, 34.54], [2.67, 0.04, 34.54], [2.67, 2.14, 32.51], [4.07, 0.04, 32.51], [1.27, 0.04, 32.51], [5.48, 2.14, 32.51], [5.48, 0.04, 30.49], [1.27, 2.14, 30.49], [4.07, 2.14, 30.49], [2.67, 0.04, 30.49], [2.67, 6.36, 40.61], [4.07, 4.25, 40.61], [1.27, 4.25, 40.61], [5.48, 6.36, 40.61], [5.48, 4.25, 38.59], [1.27, 6.36, 38.59], [4.07, 6.36, 38.59], [2.67, 4.25, 38.59], [2.67, 6.36, 36.56], [4.07, 4.25, 36.56], [1.27, 4.25, 36.56], [5.48, 6.36, 36.56], [5.48, 4.25, 34.54], [1.27, 6.36, 34.54], [4.07, 6.36, 34.54], [2.67, 4.25, 34.54], [2.67, 6.36, 32.51], [4.07, 4.25, 32.51], [1.27, 4.25, 32.51], [5.48, 6.36, 32.51], [5.48, 4.25, 30.49], [1.27, 6.36, 30.49], [4.07, 6.36, 30.49], [2.67, 4.25, 30.49]], "relaxed_positions_A": [[4.21, 1.13, 7.6], [4.2, 4.35, 7.39], [1.4, 6.27, 8.42], [2.8, 4.51, 9.27], [0.01, 4.5, 9.27], [4.21, 2.8, 10.14], [1.4, 4.59, 11.22], [1.4, 1.38, 11.32], [4.2, 4.12, 13.03], [4.2, 0.94, 13.12], [1.4, 2.68, 14.22], [2.8, 0.95, 15.03], [0.0, 0.95, 15.03], [4.2, 5.54, 15.83], [1.4, 0.96, 16.94], [1.4, 4.1, 17.03], [4.2, 0.49, 18.75], [4.2, 3.63, 18.84], [1.4, 5.36, 19.94], [2.8, 3.63, 20.75], [0.0, 3.63, 20.75], [4.2, 1.9, 21.55], [1.4, 3.64, 22.66], [1.4, 0.46, 22.75], [4.06, 3.22, 24.34], [4.25, 6.22, 24.43], [1.29, 2.61, 25.88], [2.52, 3.24, 28.14], [5.04, 1.58, 27.03], [2.81, 5.69, 28.62], [5.61, 3.13, 28.75], [0.19, 5.83, 26.99], [4.21, 7.45, 7.6], [4.2, 10.67, 7.39], [1.4, 12.59, 8.42], [2.8, 10.83, 9.27], [0.01, 10.82, 9.27], [4.21, 9.11, 10.14], [1.4, 10.91, 11.22], [1.4, 7.7, 11.32], [4.2, 10.44, 13.03], [4.2, 7.26, 13.12], [1.4, 9.0, 14.22], [2.8, 7.27, 15.03], [0.0, 7.27, 15.03], [4.2, 11.86, 15.83], [1.4, 7.27, 16.94], [1.4, 10.42, 17.03], [4.2, 6.81, 18.75], [4.2, 9.95, 18.84], [1.4, 11.68, 19.94], [2.8, 9.95, 20.75], [0.0, 9.95, 20.75], [4.2, 8.22, 21.55], [1.4, 9.96, 22.66], [1.4, 6.78, 22.75], [4.32, 9.32, 24.52], [4.54, -0.03, 25.14], [1.57, 8.75, 26.07], [1.25, 8.83, 28.45], [4.0, 8.79, 28.48], [3.24, 1.04, 28.5], [5.38, 10.87, 28.79], [1.73, 11.9, 26.59], [2.67, 10.57, 40.71], [4.07, 8.46, 40.71], [1.27, 8.46, 40.71], [5.48, 10.57, 40.71], [5.48, 8.46, 38.69], [1.27, 10.57, 38.69], [4.07, 10.57, 38.69], [2.67, 8.46, 38.69], [2.67, 10.57, 36.66], [4.07, 8.46, 36.66], [1.27, 8.46, 36.66], [5.48, 10.57, 36.66], [5.47, 8.47, 34.6], [1.27, 10.58, 34.6], [4.06, 10.58, 34.6], [2.67, 8.47, 34.6], [2.65, 10.57, 32.55], [4.07, 8.46, 32.56], [1.27, 8.46, 32.57], [5.47, 10.56, 32.55], [5.48, 8.48, 30.63], [1.32, 10.59, 30.44], [3.96, 10.58, 30.48], [2.65, 8.47, 30.52], [2.67, 2.14, 40.71], [4.07, 0.04, 40.71], [1.27, 0.04, 40.71], [5.48, 2.14, 40.71], [5.48, 0.04, 38.69], [1.27, 2.14, 38.69], [4.07, 2.14, 38.69], [2.67, 0.04, 38.69], [2.67, 2.14, 36.66], [4.07, 0.04, 36.66], [1.27, 0.04, 36.66], [5.48, 2.14, 36.66], [5.47, 0.03, 34.59], [1.26, 2.15, 34.56], [4.09, 2.14, 34.56], [2.67, 0.05, 34.58], [2.67, 2.14, 32.47], [4.08, 0.04, 32.52], [1.25, 0.05, 32.52], [5.47, 2.17, 32.46], [5.49, -0.0, 30.56], [1.26, 2.17, 30.35], [4.1, 2.17, 30.31], [2.65, 0.04, 30.52], [2.67, 6.35, 40.71], [4.07, 4.25, 40.71], [1.27, 4.25, 40.71], [5.48, 6.35, 40.71], [5.48, 4.25, 38.69], [1.27, 6.35, 38.69], [4.07, 6.35, 38.69], [2.67, 4.25, 38.69], [2.67, 6.35, 36.66], [4.07, 4.25, 36.66], [1.27, 4.25, 36.66], [5.48, 6.35, 36.66], [5.48, 4.25, 34.59], [1.27, 6.36, 34.57], [4.08, 6.36, 34.57], [2.68, 4.25, 34.59], [2.69, 6.37, 32.48], [4.07, 4.27, 32.55], [1.31, 4.27, 32.53], [5.49, 6.36, 32.48], [5.48, 4.34, 30.66], [1.25, 6.4, 30.34], [4.16, 6.42, 30.35], [2.72, 4.26, 30.51]], "largest_force_eV_per_A": 0.063}, "notes_on_the_results": {"warnings": ["The Fermi level has reached r²SCAN's own conduction band, whose carriers hold it back, so the barriers are less sure. The edges are read just behind the relaxed atoms.", "The joined cell has rearranged, moving an atom of S in BaPdS₂ by 4.9 Å, and another search could end elsewhere.", "The crystals have begun to react or mix, and the values include that. These atoms have lost at least half of their shortest bonds to their own crystal, and are bonded to the other: 1 S of BaPdS₂ (from Pd to Fe) and 2 Pd of BaPdS₂ (from S to Al)."]}, "run_times": ["structure search with the learned potential PET-MAD and D3 (136 atoms): 311 s on 16 vCPUs (AMD EPYC).", "r²SCAN+rVV10 potentials and edges of a bulk crystal in our DFT code (8 atoms): 9 s on 16 vCPUs (Intel Xeon).", "HSE06 band edges of a bulk crystal in our DFT code (8 atoms): 12 s on 16 vCPUs (AMD EPYC).", "r²SCAN+rVV10 relaxation of a slab in our DFT code, 3 runs (64 to 136 atoms): 53 to 3,128 s each on 16 vCPUs (AMD EPYC, Intel Xeon).", "r²SCAN+rVV10 single point of a slab in our DFT code (136 atoms): 436 s on 60 vCPUs (AMD EPYC).", "r²SCAN+rVV10 single point of a slab in our DFT code, 2 runs (64 to 72 atoms): 102 to 167 s each on 16 vCPUs (Intel Xeon)."]}